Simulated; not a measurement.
{"formula": "Ta7Ir6", "space_group": "R-3m", "property": "plasma frequency and Fermi velocity", "method": {"name": "r²SCAN", "program": "The DFT code and BoltzTraP2 26.3.1", "known_error": "In our tests on 28 metals, its plasma frequencies missed the measured ones by 13% in the median and were mostly too high, most of all in the magnets Fe and FeSn, at 1.7 and 2.6 times the measured."}, "notes": ["BoltzTraP2 interpolated the bands from 1943 irreducible k-points. The sums over the Fermi surface are at 300 K, without spin–orbit coupling. The plasma frequency is Drude's, unscreened. All electrons are taken to have one mean free path λ, which isn't calculated. Correlations that make electrons heavier are left out."], "caution": "The crystal's structure or ground state is in some doubt; see the notes after the results.", "values": {"plasma_frequency_eV": 2.76, "rms_fermi_velocity_1e5_m_per_s": 2.41, "resistivity_times_mean_free_path_1e-16_ohm_m2": 16.5, "lowest_plasma_frequency_eV": 2.32, "highest_plasma_frequency_eV": 2.96, "resistivity_times_mean_free_path_along_best_axis_1e-16_ohm_m2": 14.6, "resistivity_times_mean_free_path_along_worst_axis_1e-16_ohm_m2": 22.6}, "structure": {"cell": {"a": 5.255, "c": 26.746}, "sites": [["Ta", "3a", 0, 0, 0], ["Ta", "6c", 0, 0, 0.1661], ["Ta", "6c", 0, 0, 0.3462], ["Ta", "6c", 0, 0, 0.4506], ["Ir", "18h", 0.1641, 0.8359, 0.7459]], "relaxed_in": "r²SCAN", "starting_structure": "a guess, made by putting other elements into another crystal's structure, and relaxing or resizing it with learned potentials"}, "ground_state": {"method": "r²SCAN", "program": "dft", "energy_above_hull_meV_per_atom": 60, "magnetic_order": "none"}, "notes_on_the_results": {"notes": ["The plasma frequency is 2.96 eV in the ab plane and 2.32 along c, with a root mean square of 2.76. On their own k-mesh, these sums have 0.82 states per eV and atom at the Fermi level.", "The resistivity times λ is 14.6 × 10⁻¹⁶ Ω m² in the ab plane and 22.6 along c, with a harmonic mean of 16.5.", "The remaining notes are on the crystal's structure and ground state.", "Spin–orbit coupling takes the ground state's density of states at the Fermi level from 0.84 to 0.66 per eV per atom. So large a change may come from a sharp peak, and is then unreliable."]}, "run_times": {"this_property": ["r²SCAN single point with band energies, 10 runs (13 atoms, 256 k-points): from 6 s (bands at 48 k-points) to 57 s (bands at 320 k-points) on 16 vCPUs, summing to 4.5 min.", "BoltzTraP2, band interpolation and Boltzmann transport, 5 runs (13 atoms, 8 bands): from 4 s (48 irreducible k-points) to 29 s (1,943 irreducible k-points) on 4 vCPUs (AMD EPYC), summing to 48 s.", "Together these used 76 vCPU-minutes."]}}